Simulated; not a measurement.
{"material": "Cmc2₁ SrBi₂Ta₂O₉(110) on P-3m1 Ba₃MgNb₂O₉(10-12)", "family": "junctions of semiconductors and insulators", "design": {"substrate": "Ba3MgNb2O9", "film": "SrBi2Ta2O9", "fit": 1}, "method": "One abrupt interface between two stoichiometric slabs in vacuum, at 0 K, with the film strained to the substrate. Indices are on the axes of each space group's standard setting. Each crystal was relaxed beforehand in r²SCAN+rVV10 in VASP. The learned potential PET-MAD ranked its faces and endings, and with D3 chose the arrangement, and but for magnetic metals and some other magnets set the film's thinning and inner displacements and each slab's far face, which DFT holds as they are. r²SCAN+rVV10 in our DFT code (PAW, 480 eV, dipole correction) relaxed up to 6 Å on each side of the interface, and the same atoms of each slab alone, for up to three pairs of endings. The values are those of the pair with the highest work of separation less the cost of its two cuts, which is the potential's less what the bare slabs gain in DFT. Band edges are those of the unstrained bulk crystals in HSE06, plus any spin–orbit shift from r²SCAN in VASP, lined up by the atoms' potentials in each slab's middle, and followed to the interface along any field there.", "check_against_measurements": {"summary": "The valence offsets were compared with published measurements on 103 pairs, whatever face was measured, and the conduction offsets on 40, many of them derived from measured gaps. They were 0.91 and 0.93 eV off (root mean square). Half of the valence offsets were within 0.38 eV, but 19 missed by over 1 eV, and the worst by 3.9 eV. Sorted afterwards, those with a face that is said to be made neutral by a partly filled plane, or with a warning of a field, did no better than predicting no change, and those with a gap of over 6 eV were about 1.2 eV off. The work and the dipole are unchecked. About a fifth of the library was added after this comparison: most of its magnets, ordered alloys and semimetals, every crystal of over 24 atoms, and those with Pr, Nd or a noble gas.", "properties": {"valence offset": {"bar": "missed, with a mean error in a change of 0.92 eV, against a bar of 0.35 and 1.76 for predicting no change", "least_change_taken_as_resolved": "0.95 eV"}, "conduction offset": {"bar": "missed, with a mean error in a change of 0.70 eV, against a bar of 0.35 and 1.42 for predicting no change", "least_change_taken_as_resolved": "0.95 eV"}}}, "known_limit": "Our DFT code often warns that a k-mesh, which is shifted off Γ, lacks the crystal's symmetry. For 107 bulk crystals with that warning, the HSE06 gaps were within 0.1 eV of VASP's. Its effect on the slabs is untested.", "warnings": ["Only those faces of SrBi₂Ta₂O₉ that have small cells were tried, so it may have one of lower energy.", "Nothing tests how far the two crystals would react in time, or whether this interface could be grown. Other faces, endings or oxygen contents can give very different values."], "caution": "Some of these results are doubtful; see the notes after them.", "substrate": {"formula": "Ba3MgNb2O9", "space_group": "P-3m1", "lattice_lengths_A": [5.762, 5.762, 7.072], "face": "(10-12)", "cells_in_the_ending": 1, "outer_planes_before_relaxing": "O₃, Ba₃MgNb₂O₃ at 1.4 Å, O₆ at 2.9 Å (the cut goes through a plane of O₆, and leaves it partly filled, with O₃)", "on_the_relaxed_bare_face": "each element's outermost atom lies at a depth of 0.0 Å for O, 1.1 Å for Ba, 1.1 Å for Nb and 1.6 Å for Mg", "hse06_gap_eV": 4.26, "r2scan_rvv10_gap_without_spin_orbit_coupling_eV": 3.29, "spin_orbit_coupling_included": true, "bare_ionisation_energy_eV": 7.07, "bare_electron_affinity_eV": 2.81}, "film": {"formula": "SrBi2Ta2O9", "space_group": "Cmc2_1", "lattice_lengths_A": [24.755, 5.533, 5.518], "face": "(110)", "cells_in_the_ending": 1, "outer_planes_before_relaxing": "O, BiO at 1.0 Å, TaO₂ at 1.5 Å, SrO₂ at 1.9 Å (the cut goes through a plane of BiO₃, and leaves it partly filled, with O)", "on_the_relaxed_bare_face": "each element's outermost atom lies at a depth of 0.0 Å for O, 0.8 Å for Bi, 1.1 Å for Ta and 1.3 Å for Sr", "note": "The lattice lengths are the unstrained crystal's, and the bare levels the strained film's.", "hse06_gap_eV": 3.74, "r2scan_rvv10_gap_without_spin_orbit_coupling_eV": 2.9, "spin_orbit_coupling_included": true, "bare_ionisation_energy_eV": 7.44, "bare_electron_affinity_eV": 3.71}, "fit": "1 cell of SrBi₂Ta₂O₉(110) on 1 of Ba₃MgNb₂O₉(10-12), with [001] along [1-210], in 70.5 Å² and 217 atoms; the film is strained by +4.4% and −3.6% in the plane and −0.1% along its normal", "values": {"valence_offset_eV": -0.18, "conduction_offset_eV": -0.71, "work_of_separation_J_per_m2": 1.73, "shortest_distance_across_A": 1.99, "interface_dipole_eV": 0.19, "alignment": "staggered (type II), with the lower conduction edge in SrBi₂Ta₂O₉ and the higher valence edge in Ba₃MgNb₂O₉"}, "standard_errors": {}, "definitions": {"valence_offset_eV": "The film's valence edge less the substrate's.", "conduction_offset_eV": "The film's conduction edge less the substrate's.", "work_of_separation_J_per_m2": "The energy to part the interface into two relaxed slabs, with the film still strained.", "shortest_distance_across_A": "The shortest distance between an atom of the substrate and one of the film.", "interface_dipole_eV": "How far joining raises the film's levels against the substrate's, from where a common vacuum level puts them."}, "search": ["the learned potential PET-MAD, with D3's dispersion, relaxed 96 placings of 3 pairs of endings, and has a work of separation of 1.75 J/m² for this one", "Ba₃MgNb₂O₉ ends, before relaxing and in one cell of its face, in O₃, Ba₃MgNb₂O₃ at 1.4 Å, O₆ at 2.9 Å (the cut goes through a plane of O₆, and leaves it partly filled, with O₃)", "SrBi₂Ta₂O₉ ends, before relaxing and in one cell of its face, in O, BiO at 1.0 Å, TaO₂ at 1.5 Å, SrO₂ at 1.9 Å (the cut goes through a plane of BiO₃, and leaves it partly filled, with O)"], "other_endings": ["in the same DFT with SrBi₂Ta₂O₉ ending in O, BiO at 0.8 Å, TaO₂ at 1.3 Å, SrO₂ at 1.7 Å (the cut goes through a plane of BiO₂, and leaves it partly filled, with O), which ranks 0.05 J/m² behind: valence offset −0.18 eV, conduction offset −0.70 eV, dipole −0.06 eV and work of separation 1.74 J/m², with a bare ionisation energy of 7.18 eV for SrBi₂Ta₂O₉ and Ta–O nearest across (its joined cell's furthest atom, of Ba, moved 1.88 Å; less sure, for a rearranged joined cell and the start of a reaction or of mixing)", "in the same DFT with SrBi₂Ta₂O₉ ending in BiO, O at 0.4 Å, O at 0.7 Å, Ta at 1.2 Å (the cut goes through a plane of BiO₃, and leaves it partly filled, with BiO), which ranks 0.62 J/m² behind: valence offset +0.30 eV, conduction offset −0.22 eV, dipole +0.08 eV and work of separation 1.13 J/m², with a bare ionisation energy of 6.84 eV for SrBi₂Ta₂O₉ and Ta–O nearest across (its joined cell's furthest atom, of O, moved 1.18 Å; less sure, for a rearranged bare slab)"], "bonding": "shortest distance across 1.99 Å (Ta–O, the film's atom first); contacts within 1.17 times their covalent radii and 0.7 Å of both atoms' shortest: Ta–O 1.4 per nm² at 1.99 Å, O–Nb 1.4 per nm² at 2.27 Å, Bi–O 2.8 per nm² at 2.28–2.30 Å, Sr–O 2.8 per nm² at 2.64–2.67 Å, O–Ba 11.4 per nm² at 2.65–3.04 Å", "structure": {"cell_A": [[5.762, 0.0, 0.0], [0.0, 12.231, 0.0], [0.0, 0.0, 56.0]], "symbols": "O O O Nb O Ba Ba Mg O Ba O Nb O O O O O O Nb O Ba Ba Mg O Ba O Nb O O O O O O Nb O Ba Ba Mg O Ba O Nb O O O O O O Nb O Ba Ba Mg O Ba O Nb O O O O O O Nb O Ba Ba Mg O Ba O Nb O O O O O O Nb O Ba Ba Mg O Ba O Nb O O O O O O Nb O Ba Ba Mg O Ba O Nb O O O O O Bi O Ta O O Sr O Ta O O O Bi Bi O O O Ta O Sr O O Ta O O Bi O O Bi O O Ta O O Sr O Ta O O O Bi Bi O O O Ta O Sr O O Ta O O Bi O O Bi O O Ta O O Sr O Ta O O O Bi Bi O O O Ta O Sr O O Ta O O Bi O O Bi O O Ta O O Sr O Ta O O O Bi Bi O O O Ta O Sr O O Ta O Bi O O", "substrate_atoms": 105, "positions_from_the_learned_potential_A": [[4.44, 10.16, 6.84], [1.43, 2.07, 6.71], [4.35, 2.09, 6.71], [2.89, 2.2, 7.77], [2.77, 8.17, 7.87], [0.03, 0.13, 7.73], [0.06, 8.26, 8.09], [2.88, 6.18, 8.29], [2.87, 12.17, 8.05], [0.01, 3.93, 7.96], [2.89, 4.18, 7.95], [3.09, 10.21, 8.1], [4.2, 10.11, 9.57], [1.33, 10.17, 9.15], [1.42, 2.14, 9.48], [4.34, 2.12, 9.47], [4.42, 6.19, 9.44], [1.36, 6.13, 9.46], [5.76, 6.16, 10.84], [0.0, 0.07, 10.85], [2.88, 4.02, 10.9], [2.87, 0.08, 10.86], [0.03, 10.22, 10.87], [5.74, 4.15, 10.91], [2.86, 8.19, 10.94], [0.03, 8.1, 10.92], [5.76, 1.98, 10.91], [1.4, 2.08, 12.28], [4.36, 2.08, 12.28], [4.32, 6.14, 12.33], [1.44, 6.14, 12.33], [1.48, 10.21, 12.38], [4.28, 10.21, 12.38], [2.88, 10.27, 13.7], [2.88, 4.17, 13.76], [5.76, 8.18, 13.77], [5.76, 4.1, 13.77], [2.88, 2.06, 13.77], [2.88, 8.18, 13.77], [0.0, 0.02, 13.77], [2.88, 12.19, 13.79], [2.88, 6.09, 13.84], [4.28, 6.15, 15.16], [1.48, 6.15, 15.16], [1.44, 10.21, 15.21], [4.32, 10.21, 15.21], [4.36, 2.05, 15.27], [1.4, 2.05, 15.27], [5.76, 2.11, 16.58], [0.0, 8.24, 16.64], [2.88, 0.02, 16.66], [2.88, 8.17, 16.66], [5.76, 6.13, 16.66], [5.76, 0.02, 16.66], [2.88, 4.09, 16.66], [5.76, 4.03, 16.67], [0.0, 10.16, 16.73], [1.4, 10.22, 18.05], [4.36, 10.22, 18.05], [4.32, 2.05, 18.1], [1.44, 2.05, 18.1], [1.48, 6.12, 18.15], [4.28, 6.12, 18.15], [2.88, 6.18, 19.47], [2.88, 0.08, 19.53], [5.76, 4.09, 19.54], [5.76, 0.01, 19.54], [2.88, 10.2, 19.54], [2.88, 4.09, 19.54], [0.0, 8.17, 19.54], [2.88, 8.1, 19.56], [2.88, 2.0, 19.61], [4.28, 2.06, 20.93], [1.48, 2.06, 20.93], [1.44, 6.12, 20.98], [4.32, 6.12, 20.98], [4.36, 10.19, 21.04], [1.4, 10.19, 21.04], [0.0, 10.21, 22.36], [5.75, 4.18, 22.35], [2.87, 8.12, 22.35], [2.88, 4.08, 22.4], [0.01, 2.1, 22.47], [5.76, 8.14, 22.34], [2.89, 12.22, 22.43], [0.01, 12.17, 22.5], [5.74, 6.09, 22.55], [1.38, 6.04, 23.85], [4.33, 6.06, 23.85], [4.27, 10.17, 23.78], [1.5, 10.14, 23.78], [1.48, 2.28, 24.05], [4.3, 2.25, 24.03], [2.92, 2.08, 25.31], [2.87, 8.05, 25.48], [0.02, 12.19, 25.31], [0.12, 8.49, 27.13], [2.83, 6.08, 25.16], [2.87, 0.21, 25.17], [0.03, 4.13, 25.51], [2.96, 4.16, 25.76], [2.9, 9.89, 25.21], [4.25, 10.39, 26.45], [1.6, 10.45, 26.45], [4.3, 1.94, 26.92], [4.42, 1.14, 49.29], [4.45, 9.67, 48.48], [0.32, 4.25, 48.47], [2.42, 3.09, 48.43], [3.06, 1.36, 48.13], [2.45, 11.66, 48.2], [4.62, 5.75, 47.81], [0.01, 11.71, 47.97], [1.59, 5.73, 47.71], [3.11, 9.95, 47.3], [4.18, 1.36, 46.63], [1.28, 1.32, 46.69], [2.59, 8.25, 46.73], [0.35, 7.22, 46.58], [3.24, 4.9, 46.44], [5.65, 3.69, 46.47], [4.23, 10.66, 45.99], [1.29, 10.54, 46.0], [0.04, 2.06, 45.47], [4.41, 6.25, 45.13], [2.83, 0.19, 44.91], [1.53, 6.3, 44.99], [5.59, 0.26, 44.67], [0.03, 10.46, 44.58], [5.47, 8.62, 44.51], [4.19, 2.53, 44.17], [3.25, 7.75, 44.14], [1.31, 2.51, 44.1], [4.16, 10.74, 43.3], [0.33, 5.5, 43.24], [1.28, 10.77, 43.13], [2.7, 4.65, 42.86], [2.9, 2.8, 42.76], [2.73, 0.76, 42.55], [4.44, 6.94, 42.41], [0.05, 0.81, 42.31], [1.56, 6.98, 42.25], [2.9, 11.05, 41.88], [4.3, 2.72, 41.41], [1.42, 2.74, 41.26], [2.72, 9.37, 41.12], [0.32, 8.44, 41.06], [3.19, 6.01, 40.88], [5.61, 5.08, 40.83], [4.3, 11.7, 40.68], [1.42, 11.74, 40.53], [0.02, 3.4, 40.06], [4.45, 7.47, 39.69], [2.93, 1.4, 39.63], [1.56, 7.5, 39.53], [5.61, 1.45, 39.39], [0.02, 11.65, 39.18], [5.59, 9.8, 39.09], [4.16, 3.68, 38.81], [3.21, 8.95, 38.71], [1.28, 3.71, 38.64], [4.16, 11.9, 37.9], [0.33, 6.66, 37.84], [1.28, 11.93, 37.74], [2.7, 5.81, 37.46], [2.9, 3.96, 37.37], [2.73, 1.93, 37.15], [4.44, 8.11, 37.01], [0.05, 1.98, 36.92], [1.56, 8.15, 36.86], [2.9, 12.22, 36.48], [4.3, 3.88, 36.02], [1.42, 3.91, 35.87], [2.72, 10.53, 35.72], [0.32, 9.61, 35.66], [3.19, 7.18, 35.49], [5.61, 6.25, 35.44], [4.3, 0.64, 35.28], [1.42, 0.67, 35.13], [0.02, 4.56, 34.67], [4.45, 8.63, 34.3], [2.93, 2.57, 34.23], [1.56, 8.67, 34.14], [5.61, 2.62, 34.0], [0.02, 0.58, 33.78], [5.59, 10.97, 33.69], [4.16, 4.85, 33.41], [3.21, 10.11, 33.31], [1.28, 4.87, 33.24], [4.18, 0.9, 32.44], [0.37, 7.79, 32.56], [1.27, 0.92, 32.36], [2.61, 6.94, 32.12], [2.96, 5.12, 31.94], [2.69, 3.13, 31.82], [4.42, 9.19, 31.65], [0.04, 3.13, 31.56], [1.5, 9.29, 31.55], [2.87, 1.26, 31.05], [4.32, 5.07, 30.59], [1.51, 5.06, 30.38], [2.58, 11.77, 30.43], [0.26, 10.75, 30.33], [3.13, 8.36, 30.12], [5.28, 7.3, 29.42], [4.23, 1.86, 29.78], [1.37, 2.03, 29.72], [0.18, 5.58, 29.18], [4.34, 9.86, 29.07], [2.87, 3.66, 28.37], [1.59, 9.75, 28.96], [5.33, 3.94, 28.37], [5.74, 1.79, 28.3], [0.03, 12.19, 28.34], [2.98, 11.28, 28.13], [1.16, 5.95, 27.64], [1.33, 2.11, 26.93]], "relaxed_positions_A": [[4.44, 10.16, 6.84], [1.43, 2.07, 6.71], [4.35, 2.09, 6.71], [2.89, 2.2, 7.77], [2.77, 8.17, 7.87], [0.03, 0.13, 7.73], [0.06, 8.26, 8.09], [2.88, 6.18, 8.29], [2.87, 12.17, 8.05], [0.01, 3.93, 7.96], [2.89, 4.18, 7.95], [3.09, 10.21, 8.1], [4.2, 10.11, 9.57], [1.33, 10.17, 9.15], [1.42, 2.14, 9.48], [4.34, 2.12, 9.47], [4.42, 6.19, 9.44], [1.36, 6.13, 9.46], [5.76, 6.16, 10.84], [0.0, 0.07, 10.85], [2.88, 4.02, 10.9], [2.87, 0.08, 10.86], [0.03, 10.22, 10.87], [5.74, 4.15, 10.91], [2.86, 8.19, 10.94], [0.03, 8.1, 10.92], [5.76, 1.98, 10.91], [1.4, 2.08, 12.28], [4.36, 2.08, 12.28], [4.32, 6.14, 12.33], [1.44, 6.14, 12.33], [1.48, 10.21, 12.38], [4.28, 10.21, 12.38], [2.88, 10.27, 13.7], [2.88, 4.17, 13.76], [5.76, 8.18, 13.77], [5.76, 4.1, 13.77], [2.88, 2.06, 13.77], [2.88, 8.18, 13.77], [0.0, 0.02, 13.77], [2.88, 12.19, 13.79], [2.88, 6.09, 13.84], [4.28, 6.15, 15.16], [1.48, 6.15, 15.16], [1.44, 10.21, 15.21], [4.32, 10.21, 15.21], [4.36, 2.05, 15.27], [1.4, 2.05, 15.27], [5.76, 2.11, 16.58], [0.0, 8.24, 16.64], [2.88, 0.02, 16.66], [2.88, 8.17, 16.66], [5.76, 6.13, 16.66], [5.76, 0.02, 16.66], [2.88, 4.09, 16.66], [5.76, 4.03, 16.67], [0.0, 10.16, 16.73], [1.4, 10.22, 18.05], [4.36, 10.22, 18.05], [4.32, 2.05, 18.1], [1.44, 2.05, 18.1], [1.48, 6.12, 18.15], [4.28, 6.12, 18.15], [2.88, 6.18, 19.47], [2.88, 0.08, 19.53], [5.76, 4.09, 19.54], [5.76, 0.01, 19.54], [2.88, 10.2, 19.54], [2.88, 4.09, 19.54], [0.0, 8.17, 19.54], [2.88, 8.1, 19.56], [2.88, 2.0, 19.61], [4.28, 2.06, 20.93], [1.48, 2.06, 20.93], [1.44, 6.12, 20.98], [4.32, 6.12, 20.98], [4.36, 10.19, 21.04], [1.4, 10.19, 21.04], [0.0, 10.2, 22.36], [5.75, 4.17, 22.35], [2.87, 8.11, 22.34], [2.88, 4.08, 22.39], [0.01, 2.1, 22.46], [5.76, 8.14, 22.35], [2.89, 12.22, 22.41], [0.01, 12.17, 22.51], [5.74, 6.08, 22.55], [1.39, 6.03, 23.85], [4.34, 6.06, 23.84], [4.27, 10.17, 23.78], [1.5, 10.14, 23.79], [1.48, 2.29, 24.05], [4.3, 2.25, 24.03], [2.92, 2.08, 25.3], [2.88, 8.05, 25.49], [0.02, 12.19, 25.3], [0.12, 8.5, 27.11], [2.83, 6.08, 25.15], [2.87, 0.21, 25.16], [0.03, 4.13, 25.49], [2.97, 4.15, 25.76], [2.9, 9.89, 25.2], [4.24, 10.4, 26.45], [1.6, 10.46, 26.45], [4.3, 1.93, 26.92], [4.41, 1.14, 49.28], [4.44, 9.67, 48.47], [0.31, 4.25, 48.46], [2.41, 3.09, 48.42], [3.05, 1.36, 48.12], [2.44, 11.65, 48.19], [4.61, 5.75, 47.8], [0.0, 11.71, 47.97], [1.58, 5.73, 47.71], [3.1, 9.94, 47.3], [4.17, 1.36, 46.63], [1.27, 1.31, 46.68], [2.58, 8.25, 46.72], [0.34, 7.22, 46.58], [3.23, 4.9, 46.44], [5.64, 3.69, 46.46], [4.22, 10.66, 45.99], [1.28, 10.54, 46.0], [0.03, 2.06, 45.46], [4.4, 6.25, 45.12], [2.82, 0.19, 44.91], [1.52, 6.3, 44.99], [5.58, 0.26, 44.66], [0.03, 10.46, 44.58], [5.46, 8.62, 44.51], [4.18, 2.53, 44.17], [3.24, 7.75, 44.14], [1.3, 2.51, 44.1], [4.15, 10.73, 43.3], [0.32, 5.5, 43.23], [1.27, 10.77, 43.13], [2.7, 4.65, 42.85], [2.89, 2.8, 42.76], [2.72, 0.76, 42.55], [4.43, 6.94, 42.4], [0.04, 0.81, 42.31], [1.56, 6.98, 42.25], [2.89, 11.05, 41.87], [4.29, 2.72, 41.41], [1.41, 2.74, 41.26], [2.71, 9.36, 41.11], [0.31, 8.44, 41.05], [3.18, 6.01, 40.88], [5.6, 5.08, 40.83], [4.29, 11.7, 40.67], [1.41, 11.74, 40.52], [0.01, 3.4, 40.06], [4.44, 7.47, 39.69], [2.92, 1.4, 39.62], [1.55, 7.5, 39.53], [5.6, 1.45, 39.39], [0.01, 11.65, 39.17], [5.58, 9.8, 39.08], [4.15, 3.68, 38.8], [3.2, 8.95, 38.7], [1.27, 3.71, 38.64], [4.15, 11.9, 37.9], [0.32, 6.66, 37.84], [1.27, 11.93, 37.73], [2.7, 5.81, 37.46], [2.89, 3.96, 37.36], [2.72, 1.93, 37.15], [4.43, 8.11, 37.01], [0.04, 1.98, 36.91], [1.56, 8.15, 36.85], [2.89, 12.22, 36.48], [4.29, 3.88, 36.01], [1.41, 3.91, 35.86], [2.71, 10.53, 35.72], [0.31, 9.61, 35.66], [3.18, 7.18, 35.48], [5.6, 6.25, 35.43], [4.29, 0.64, 35.28], [1.41, 0.67, 35.13], [0.01, 4.56, 34.66], [4.44, 8.63, 34.29], [2.92, 2.57, 34.23], [1.55, 8.67, 34.13], [5.6, 2.62, 33.99], [0.01, 0.58, 33.78], [5.58, 10.96, 33.69], [4.15, 4.85, 33.41], [3.2, 10.11, 33.31], [1.27, 4.87, 33.24], [4.17, 0.9, 32.45], [0.37, 7.8, 32.55], [1.26, 0.93, 32.36], [2.59, 6.94, 32.14], [2.96, 5.12, 31.93], [2.69, 3.14, 31.82], [4.41, 9.21, 31.64], [0.03, 3.13, 31.55], [1.49, 9.31, 31.54], [2.86, 1.27, 31.04], [4.32, 5.08, 30.6], [1.51, 5.07, 30.37], [2.56, 11.77, 30.44], [0.25, 10.75, 30.32], [3.12, 8.38, 30.11], [5.24, 7.29, 29.39], [4.23, 1.85, 29.78], [1.37, 2.04, 29.72], [0.18, 5.58, 29.17], [4.32, 9.86, 29.04], [2.86, 3.66, 28.36], [1.58, 9.76, 28.95], [5.32, 3.94, 28.37], [5.74, 1.78, 28.29], [0.05, 12.19, 28.33], [2.96, 11.29, 28.11], [1.17, 5.95, 27.62], [1.33, 2.11, 26.93]], "largest_force_eV_per_A": 0.071}, "notes_on_the_results": {"warnings": ["Ba₃MgNb₂O₉'s bare levels, and so the dipole, are those of its partly filled plane, and may be far from a real surface's. So may the line-up, where the crystals hardly bond.", "SrBi₂Ta₂O₉'s bare levels, and so the dipole, are those of its partly filled plane, and may be far from a real surface's. So may the line-up, where the crystals hardly bond.", "The joined cell has rearranged, moving an atom of Ba in Ba₃MgNb₂O₉ by 1.8 Å, and another search could end elsewhere.", "The crystals have begun to react or mix, and the values include that. These atoms have lost at least half of their shortest bonds to their own crystal, and are bonded to the other: 1 Ba of Ba₃MgNb₂O₉ (from O to O)."]}, "run_times": ["structure search with the learned potential PET-MAD and D3 (217 atoms): 2,144 s on 16 vCPUs (AMD EPYC).", "r²SCAN+rVV10 potentials and edges of a bulk crystal in our DFT code, 2 runs (15 to 28 atoms): 8 to 16 s each on 16 vCPUs (AMD EPYC).", "HSE06 band edges of a bulk crystal in our DFT code (15 atoms): 10 s on 16 vCPUs (AMD EPYC).", "HSE06 band edges of a bulk crystal in our DFT code (28 atoms): 33 s on 60 vCPUs (AMD EPYC).", "r²SCAN+rVV10 relaxation of a slab in our DFT code, 7 runs (105 to 217 atoms): 149 to 1,417 s each on 16 vCPUs (Intel Xeon).", "r²SCAN+rVV10 single point of a slab in our DFT code, 7 runs (105 to 217 atoms): 87 to 629 s each on 16 vCPUs (Intel Xeon)."]}